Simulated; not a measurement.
{"material": "Pa-3 ZnSe₂(100) on I4/mcm KN₃(001)", "family": "junctions of semiconductors and insulators", "design": {"substrate": "KN3", "film": "ZnSe2", "fit": 1}, "method": "One abrupt interface between two stoichiometric slabs in vacuum, at 0 K, with the film strained to the substrate. Each crystal was relaxed beforehand in r²SCAN+rVV10 in VASP. The learned potential PET-MAD ranked its faces and endings, and with D3 chose the arrangement, and but for a ferromagnet set the film's thinning and inner displacements and each slab's far face, which DFT holds as they are. r²SCAN+rVV10 in our DFT code (PAW, 480 eV, dipole correction) relaxed up to 6 Å on each side of the interface, and the same atoms of each slab alone, for up to three pairs of endings. The values are those of the pair with the highest work of separation less what its two cuts cost in the potential. Band edges are those of the unstrained bulk crystals in HSE06, plus any spin–orbit shift from r²SCAN in VASP, lined up by the atoms' potentials in each slab's middle, and followed to the interface along any field there.", "check_against_measurements": {"summary": "The valence offsets were compared with published measurements on 103 pairs, whatever face was measured, and the conduction offsets on 40, many of them derived from measured gaps. They were 0.91 and 0.93 eV off (root mean square). Half of the valence offsets were within 0.38 eV, but 19 missed by over 1 eV, and the worst by 3.9 eV. Sorted afterwards, those with a face that is said to be made neutral by a partly filled plane, or with a warning of a field, did no better than predicting no change, and those with a gap of over 6 eV were about 1.2 eV off. The work and the dipole are unchecked. About a fifth of the library was added after this comparison: most of its magnets, ordered alloys and semimetals, every crystal of over 24 atoms, and those with Pr, Nd or a noble gas.", "properties": {"valence offset": {"bar": "missed, with a mean error in a change of 0.92 eV, against a bar of 0.35 and 1.76 for predicting no change", "least_change_taken_as_resolved": "0.95 eV"}, "conduction offset": {"bar": "missed, with a mean error in a change of 0.70 eV, against a bar of 0.35 and 1.42 for predicting no change", "least_change_taken_as_resolved": "0.95 eV"}}}, "known_limit": "An outer plane is only partly filled on KN₃(001) (which keeps N₃ of a plane of N₆). Such a face's bare levels may be far from a real surface's, and so may the line-up where the crystals hardly bond. The comparison with measurements didn't count these among its partly filled polar planes.", "warnings": ["Nothing tests whether the two crystals would react, or whether this interface could be grown. Other faces, endings or oxygen contents can give very different values."], "substrate": {"formula": "KN3", "space_group": "I4/mcm", "lattice_lengths_A": [6.058, 6.058, 6.907], "face": "(001)", "cells_in_the_ending": 1, "outer_planes_before_relaxing": "N₃, K₂ at 1.7 Å", "hse06_gap_eV": 5.52, "spin_orbit_coupling_included": false, "bare_ionisation_energy_eV": 6.9, "bare_electron_affinity_eV": 1.38}, "film": {"formula": "ZnSe2", "space_group": "Pa-3", "lattice_lengths_A": [6.28, 6.28, 6.28], "face": "(100)", "cells_in_the_ending": 1, "outer_planes_before_relaxing": "Se₂, Zn₂ at 0.7 Å, Se₂ at 1.4 Å", "hse06_gap_eV": 1.65, "spin_orbit_coupling_included": true, "bare_ionisation_energy_eV": 5.2, "bare_electron_affinity_eV": 3.55}, "fit": "1 cell of ZnSe₂(100) on 1 of KN₃(001), with [001] along [010], in 36.7 Å² and 96 atoms; the film is strained by −3.5% and −3.5% in the plane and +4.1% along its normal", "values": {"valence_offset_eV": 2.23, "conduction_offset_eV": -1.64, "work_of_separation_J_per_m2": 0.44, "shortest_distance_across_A": 2.24, "interface_dipole_eV": 0.53, "alignment": "straddling (type I), with the lower conduction edge in ZnSe₂ and the higher valence edge in ZnSe₂"}, "standard_errors": {}, "definitions": {"valence_offset_eV": "The film's valence edge less the substrate's.", "conduction_offset_eV": "The film's conduction edge less the substrate's.", "work_of_separation_J_per_m2": "The energy to part the interface into two relaxed slabs, with the film still strained.", "shortest_distance_across_A": "The shortest distance between an atom of the substrate and one of the film.", "interface_dipole_eV": "How far joining raises the film's levels against the substrate's, from where a common vacuum level puts them."}, "search": ["the learned potential PET-MAD, with D3's dispersion, relaxed 32 placings, and has a work of separation of 0.47 J/m² for this one", "KN₃ ends, before relaxing and in one cell of its face, in N₃, K₂ at 1.7 Å", "ZnSe₂ ends, before relaxing and in one cell of its face, in Se₂, Zn₂ at 0.7 Å, Se₂ at 1.4 Å"], "other_endings": [], "bonding": "shortest distance across 2.24 Å (Zn–N, the film's atom first); contacts within 1.17 times their covalent radii and 0.7 Å of both atoms' shortest: Zn–N 2.7 per nm² at 2.24 Å, Se–K 5.4 per nm² at 3.53–3.60 Å", "structure": {"cell_A": [[6.058, 0.0, 0.0], [0.0, 6.058, 0.0], [0.0, 0.0, 60.48]], "symbols": "N N N K K N N N N N N K K N N N N N N K K N N N N N N K K N N N N N N K K N N N N N N K K N N N Se Se Zn Zn Se Se Se Se Zn Zn Se Se Se Se Zn Zn Se Se Se Se Zn Zn Se Se Se Se Zn Zn Se Se Se Se Zn Zn Se Se Se Se Zn Zn Se Se Se Se Zn Zn Se Se", "substrate_atoms": 48, "positions_from_the_learned_potential_A": [[0.01, 3.03, 7.11], [5.23, 3.86, 7.1], [0.84, 2.2, 7.11], [3.04, 3.03, 8.53], [6.06, 0.0, 8.53], [3.03, 0.0, 10.33], [6.06, 3.03, 10.24], [2.2, 0.83, 10.33], [3.86, 5.23, 10.32], [5.23, 2.2, 10.24], [0.83, 3.86, 10.24], [0.0, 0.0, 12.04], [3.03, 3.03, 12.04], [0.0, 3.03, 13.79], [3.03, 0.0, 13.79], [5.22, 3.86, 13.79], [0.84, 2.19, 13.79], [2.19, 5.22, 13.79], [3.86, 0.84, 13.79], [3.03, 3.03, 15.51], [0.0, 0.0, 15.51], [3.03, 0.0, 17.24], [0.0, 3.03, 17.24], [2.19, 0.84, 17.24], [3.86, 5.22, 17.24], [5.22, 2.19, 17.24], [0.84, 3.86, 17.24], [0.0, 0.0, 18.97], [3.03, 3.03, 18.97], [0.0, 3.03, 20.69], [3.03, 0.0, 20.69], [5.22, 3.86, 20.69], [0.84, 2.19, 20.69], [2.19, 5.22, 20.69], [3.86, 0.84, 20.69], [3.03, 3.03, 22.43], [6.06, 6.05, 22.43], [3.03, 6.05, 24.2], [6.05, 3.02, 24.2], [2.21, 0.83, 24.19], [3.86, 5.22, 24.22], [5.22, 2.18, 24.21], [0.82, 3.85, 24.2], [6.05, 6.06, 25.93], [3.03, 3.0, 25.95], [3.15, 0.08, 27.35], [2.29, 5.39, 27.14], [4.03, 0.84, 27.59], [4.65, 0.83, 53.38], [1.61, 5.15, 53.38], [3.88, 4.71, 52.36], [0.86, 1.28, 52.36], [3.24, 2.16, 52.01], [0.21, 3.82, 52.01], [0.18, 0.78, 49.99], [3.2, 5.2, 49.99], [0.81, 4.41, 49.51], [3.84, 1.57, 49.51], [1.52, 2.15, 48.63], [4.55, 3.84, 48.63], [4.54, 0.82, 46.81], [1.51, 5.17, 46.81], [3.88, 4.51, 46.1], [0.85, 1.47, 46.1], [3.21, 2.14, 45.38], [0.19, 3.84, 45.38], [0.19, 0.81, 43.54], [3.21, 5.17, 43.54], [0.85, 4.51, 42.83], [3.88, 1.48, 42.83], [1.51, 2.15, 42.12], [4.54, 3.85, 42.12], [4.54, 0.82, 40.27], [1.51, 5.17, 40.27], [3.88, 4.51, 39.56], [0.85, 1.47, 39.56], [3.21, 2.14, 38.85], [0.19, 3.84, 38.85], [0.19, 0.81, 37.0], [3.21, 5.17, 37.0], [0.85, 4.51, 36.29], [3.88, 1.48, 36.29], [1.51, 2.15, 35.58], [4.54, 3.85, 35.58], [4.53, 0.83, 33.74], [1.52, 5.19, 33.78], [3.83, 4.55, 32.97], [0.85, 1.44, 32.96], [3.22, 2.15, 32.31], [0.16, 3.83, 32.43], [0.19, 0.82, 30.44], [3.23, 5.19, 30.46], [0.85, 4.4, 30.09], [3.9, 1.52, 29.66], [1.5, 2.2, 29.06], [4.64, 3.88, 29.09]], "relaxed_positions_A": [[0.01, 3.03, 7.11], [5.23, 3.86, 7.1], [0.84, 2.2, 7.11], [3.04, 3.03, 8.53], [6.06, 0.0, 8.53], [3.03, 0.0, 10.33], [6.06, 3.03, 10.24], [2.2, 0.83, 10.33], [3.86, 5.23, 10.32], [5.23, 2.2, 10.24], [0.83, 3.86, 10.24], [0.0, 0.0, 12.04], [3.03, 3.03, 12.04], [0.0, 3.03, 13.79], [3.03, 0.0, 13.79], [5.22, 3.86, 13.79], [0.84, 2.19, 13.79], [2.19, 5.22, 13.79], [3.86, 0.84, 13.79], [3.03, 3.03, 15.51], [0.0, 0.0, 15.51], [3.03, 0.0, 17.24], [0.0, 3.03, 17.24], [2.19, 0.84, 17.24], [3.86, 5.22, 17.24], [5.22, 2.19, 17.24], [0.84, 3.86, 17.24], [0.0, 0.0, 18.97], [3.03, 3.03, 18.97], [0.0, 3.03, 20.69], [3.03, 0.0, 20.69], [5.22, 3.86, 20.69], [0.84, 2.19, 20.69], [2.19, 5.22, 20.69], [3.86, 0.84, 20.69], [3.03, 3.03, 22.43], [6.06, 6.06, 22.43], [3.04, 6.06, 24.17], [6.06, 3.02, 24.18], [2.21, 0.83, 24.16], [3.87, 5.22, 24.18], [5.22, 2.19, 24.19], [0.83, 3.85, 24.18], [6.05, 6.06, 25.94], [3.04, 3.01, 25.93], [3.15, 0.08, 27.3], [2.3, 5.38, 27.11], [4.01, 0.86, 27.53], [4.64, 0.83, 53.39], [1.6, 5.15, 53.39], [3.87, 4.71, 52.37], [0.85, 1.28, 52.37], [3.23, 2.16, 52.02], [0.2, 3.82, 52.02], [0.17, 0.78, 50.0], [3.19, 5.2, 50.0], [0.8, 4.41, 49.52], [3.83, 1.57, 49.52], [1.51, 2.15, 48.64], [4.54, 3.84, 48.64], [4.53, 0.82, 46.82], [1.5, 5.17, 46.82], [3.87, 4.51, 46.11], [0.84, 1.47, 46.11], [3.2, 2.14, 45.4], [0.18, 3.84, 45.4], [0.18, 0.81, 43.55], [3.2, 5.17, 43.55], [0.84, 4.51, 42.84], [3.87, 1.48, 42.84], [1.5, 2.15, 42.13], [4.53, 3.85, 42.13], [4.53, 0.82, 40.28], [1.5, 5.17, 40.28], [3.87, 4.51, 39.57], [0.84, 1.47, 39.57], [3.2, 2.14, 38.86], [0.18, 3.84, 38.86], [0.18, 0.81, 37.01], [3.2, 5.17, 37.01], [0.84, 4.51, 36.3], [3.87, 1.48, 36.3], [1.5, 2.15, 35.59], [4.53, 3.85, 35.59], [4.54, 0.83, 33.72], [1.52, 5.18, 33.76], [3.82, 4.55, 32.94], [0.84, 1.43, 32.94], [3.21, 2.14, 32.29], [0.15, 3.83, 32.4], [0.17, 0.82, 30.4], [3.23, 5.18, 30.41], [0.85, 4.38, 30.06], [3.88, 1.55, 29.66], [1.48, 2.18, 29.0], [4.65, 3.89, 29.03]], "largest_force_eV_per_A": 0.068}, "run_times": ["structure search with the learned potential PET-MAD and D3 (96 atoms): 527 s on 16 vCPUs (AMD EPYC).", "r²SCAN+rVV10 potentials and edges of a bulk crystal in our DFT code, 2 runs (8 to 12 atoms): 4 s each on 16 vCPUs (AMD EPYC).", "HSE06 band edges of a bulk crystal in our DFT code, 2 runs (8 to 12 atoms): 11 to 35 s each on 16 vCPUs (AMD EPYC, Intel Xeon).", "r²SCAN+rVV10 relaxation of a slab in our DFT code, 3 runs (48 to 96 atoms): 112 to 514 s each on 16 vCPUs (Intel Xeon).", "r²SCAN+rVV10 single point of a slab in our DFT code, 3 runs (48 to 96 atoms): 16 to 129 s each on 16 vCPUs (AMD EPYC, Intel Xeon)."]}